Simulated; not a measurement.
{"formula": "GaNb4Te6Se2", "space_group": "Imm2", "property": "orbital make-up of the electronic states", "method": {"name": "r²SCAN+rVV10, with Löwdin's projections of the states", "program": "our DFT code", "known_error": "In our tests on 61 crystals, our DFT code and VASP agreed within 0.05 eV on a centre and 1 point on a share nine times in ten, but another choice of orbitals often changes a share by 10 to 60% of itself, and typically moves a centre by 0.1 eV, or by 0.3 for an early metal's d and 0.7 for a metal's p."}, "notes": ["Our DFT code projects the states on free atoms' orbitals, made orthogonal by Löwdin's method, and our own script averages over energy, so counts and shares are approximate.", "A shell's centre is the mean energy of the middle 80% of its filled states, over all its element's atoms, and its marks are the means around their 10% and 90% points. Its count includes its share of the bonds, so a formally empty shell has one too.", "Energies are from the valence-band top, and states are counted down to −17 eV. A shell may have gaps between its marks, so its centre is a mean and needn't be a level. Weight in a distant band can pull a mark far out, and the centre too.", "The shares of the highest filled and the lowest empty state are means over any states that are degenerate with them. Those within 0.3 eV can differ, since a flatter band nearby can outweigh that state.", "The rest of the states lies in shells that aren't named, such as most elements' outer s, or in no orbital, as between the atoms. Most metals' empty p shells aren't projected on, so their neighbours' counts and shares take in part of that weight.", "These states are calculated without spin–orbit coupling, which would split Se 4p and Te 5p.", "The remaining notes are on the crystal's structure and ground state.", "r²SCAN+rVV10 can choose the wrong magnetic order, or give one to a crystal that really has none."], "caution": "The crystal's structure or ground state is in some doubt; see the notes after the results.", "structure": {"cell": {"a": 7.748, "b": 7.928, "c": 11.022}, "sites": [["Ga", "2a", 0, 0, 0], ["Nb", "4c", 0.1863, 0, 0.4145], ["Nb", "4d", 0, 0.2121, 0.6073], ["Te", "4c", 0.2646, 0, 0.1466], ["Te", "4c", 0.2678, 0, 0.6575], ["Te", "4d", 0, 0.2787, 0.8757], ["Se", "4d", 0, 0.2621, 0.3819]], "relaxed_in": "r²SCAN+rVV10", "starting_structure": "a guess, made by putting other elements into another crystal's structure, and relaxing or resizing it with learned potentials"}, "values": {"filled_shells": {"Ga 4s": {"electrons_per_atom": 1.2, "centre_eV": -7.3, "lower_mark_eV": -12.0, "upper_mark_eV": -3.3}, "Ga 4p": {"electrons_per_atom": 1.9, "centre_eV": null, "lower_mark_eV": null, "upper_mark_eV": -1.1}, "Nb 4d": {"electrons_per_atom": 4.2, "centre_eV": -2.25, "lower_mark_eV": null, "upper_mark_eV": -0.3}, "Te 5s": {"electrons_per_atom": 1.7, "centre_eV": -11.26, "lower_mark_eV": -12.1, "upper_mark_eV": -8.0}, "Te 5p": {"electrons_per_atom": 4.2, "centre_eV": -2.8, "lower_mark_eV": -5.1, "upper_mark_eV": -1.0}, "Se 4p": {"electrons_per_atom": 4.3, "centre_eV": -3.29, "lower_mark_eV": -4.8, "upper_mark_eV": -1.5}}, "shares_within_0.3_eV_of_the_valence_band_top_percent": {"Nb 4d": 79, "Te 5p": 10, "Se 4p": 7, "Ga 4p": 1, "the rest": 3}, "shares_within_0.3_eV_of_the_conduction_band_bottom_percent": {"Nb 4d": 80, "Te 5p": 8, "Se 4p": 5, "Ga 4p": 2, "Te 5s": 1, "the rest": 4}, "shares_of_the_highest_filled_state_percent": {"Nb 4d": 70, "Te 5p": 16, "Se 4p": 10, "Ga 4p": 1, "the rest": 3}, "shares_of_the_lowest_empty_state_percent": {"Nb 4d": 77, "Te 5p": 8, "Ga 4p": 6, "Se 4p": 3, "Te 5s": 1, "the rest": 6}, "other_spins_edge_below_the_valence_band_top_eV": 0.19, "other_spins_edge_above_the_conduction_band_bottom_eV": 0.1, "top_and_bottom_have_opposite_spins": false}, "ground_state": {"method": "r²SCAN+rVV10", "program": "our DFT code", "energy_above_hull_meV_per_atom": 0, "magnetic_order": "ferromagnetic"}, "notes_on_the_results": {"notes": ["Part of Ga 4p lies far down, among the s bands, which pull its lower mark down to −11.4 eV, and can pull its centre too, which comes out at −5.09 eV, so neither is given as a value.", "Part of Nb 4d lies far down, among the s bands, which pull its lower mark down to −6.4 eV, so that isn't given as a value.", "The remaining notes are on the crystal's structure and ground state.", "In r²SCAN+rVV10, a gap as narrow as this crystal's is often half the real one, or less."]}, "run_times": {"this_property": ["Our DFT code, r²SCAN+rVV10 single point with density of states (13 atoms, 5×5×5 k-mesh, 9×9×9 k-mesh for the density of states, spin-polarised): 2.5 min on 16 vCPUs (AMD EPYC)."]}}